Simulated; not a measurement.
{"property": "ideal shear strength", "host": "CaF2", "host_structure": "fluorite-type", "load": "shear on (0 0 1) along [1 1 0]", "series": ["Ideal strengths of fluorite-type CaF2", "The ideal strength of fluorite-type crystals in shear on (0 0 1) along [1 1 0]"], "definition": "The crystal's (0 0 1) planes, whose normal is z, are sheared evenly towards [1 1 0], which is x, with its atoms and the other five stresses relaxed. The ideal strength is the first peak of the true stress against the engineering strain, along a path that keeps the cell's periodicity and the symmetry that the load leaves. It is an upper bound for a crystal with no defects, and real ones usually fail far below it.", "method": "r²SCAN, PBEsol and RPBE each relaxed the crystal and followed its own path, in VASP 6.6.1 (a patched build), in a cell of 3 atoms with 512 k-points and Gaussian smearing of 0.07 eV. All values are from plane waves to 600 eV and the PAW datasets Ca_sv_GW and F_GW_new. Stresses were corrected for the basis's Pulay stress. An optimiser of ours relaxed whatever the load's symmetry leaves free, until what was left should change the stress by about 1% or 0.02 GPa, though a point, even the peak, can be some 6% high where the crystal is about to give way. The highest point was then nudged, within that symmetry, and relaxed again more tightly. A fall of under 2% or 0.03 GPa isn't counted as a peak. The peak is the highest calculated point, so its strain can be off by half a step, and its stress can be about 2% low. HSE06 is a single point at r²SCAN's peak, on 125 k-points. Its stress is the slope of its energy along that path, with r²SCAN's change to the finer mesh added, so it only estimates its own peak. The runs had no spin. r²SCAN's path was tested near its highest stress, and further back if it was unstable there. The test took the phonons by finite displacements (Phonopy), at the 8 wavevectors of a supercell of 24 atoms with 21 k-points, and long waves in every direction from the elastic constants under that stress. It misses instabilities at other wavevectors, and any that has healed by that strain. Wavevectors are in the conventional cell's reciprocal vectors. Gaps are those on the k-mesh. There is no spin–orbit coupling, zero-point motion or temperature.", "known_errors": "On the cases calculated so far, the main method missed its check against published measurements, most of them taken from abstracts or at second hand: a crystal's lowest limit in shear differed from the stress at an indenter's first pop-in by 38% (1.9 GPa) at the median of 22 crystals, and was the higher in 12, and the order was right in 83% of the pairs whose measurements differ by over 30%. In a sample of cases, a finer k-mesh with less smearing moved most peaks by under 1%, but several metals' by up to 7%. Where a curve pauses, the mesh can also decide whether that pause counts as the first peak, and so change the value severalfold. Single points in a second code, our DFT code, on the same structures gave most peak stresses within 2%, and all over 1 GPa within 6%. Where PBEsol's peak was estimated in the same way as HSE06's, as a test, it missed that functional's own by 1% at the median, but by over 10% in a few cases.", "peak_stress_GPa": {"r2SCAN": 6.32, "PBEsol": 5.54, "RPBE": 2.96, "HSE06": 5.5}, "agreement": "The methods span 3.36 GPa, or 66% of their mean size.", "strain_at_the_peak_percent": {"r2SCAN": 26.1, "PBEsol": 24.5, "RPBE": 19.6}, "how_the_path_ends": {"r2SCAN, PBEsol and RPBE": "The stress passes through a smooth peak."}, "earlier_instability": "In r²SCAN the path becomes unstable at about 17.6% strain and 5.37 GPa, which is 85% of its highest stress, by a soft phonon at q = (0, 0, 1). Beyond that the crystal would leave this path. It may fail there, or turn into a less symmetric form that carries more, which wasn't followed.", "peak_stress_over_modulus_under_this_load_r2SCAN": 0.179, "unstrained_crystal": {"space_group": "Fm-3m (225)", "conventional_cell_to_which_the_indices_refer": {"r2SCAN": {"a_ang": 5.435}, "PBEsol": {"a_ang": 5.418}, "RPBE": {"a_ang": 5.608}}, "modulus_under_this_load_from_the_elastic_constants_r2SCAN_GPa": 35, "the_same_from_a_parabola_through_the_path's_first_three_points_r2SCAN_GPa": 35, "structure_r2SCAN": {"cell_ang": [[1.922, 1.922, 2.717], [1.922, -1.922, 2.717], [3.843, 0.0, 0.0]], "atoms_ang": ["Ca 0.000 0.000 0.000", "F 1.922 0.000 1.359", "F 5.765 0.000 4.076"]}}, "path_r2SCAN": {"columns": ["strain_percent", "stress_GPa", "energy_meV_per_atom", "volume_change_percent", "strain_along_z_percent", "the_Ca–F_bond_that_stretches_most_ang", "gap_eV"], "rows": ["0.0 | 0.0 | 0.0 | 0.0 | 0.0 | 2.353 | 8.04", "1.4 | 0.49 | 0.3 | 0.0 | 0.0 | 2.365 | 8.04", "3.5 | 1.22 | 1.8 | 0.1 | 0.0 | 2.383 | 8.04", "7.0 | 2.41 | 7.1 | 0.2 | 0.1 | 2.417 | 8.03", "10.5 | 3.51 | 15.8 | 0.5 | 0.2 | 2.454 | 8.02", "14.0 | 4.52 | 27.7 | 0.8 | 0.3 | 2.496 | 8.0", "17.5 | 5.34 | 42.0 | 1.3 | 0.5 | 2.542 | 7.98", "21.0 | 5.96 | 58.4 | 1.9 | 0.9 | 2.597 | 7.94", "24.5 | 6.31 | 75.8 | 2.7 | 1.3 | 2.66 | 7.9", "26.1 | 6.32 | 83.8 | 3.2 | 1.7 | 2.694 | 7.87", "28.0 | 6.29 | 93.4 | 3.8 | 2.1 | 2.734 | 7.84", "31.5 | 5.92 | 109.9 | 5.3 | 3.0 | 2.82 | 7.77"]}, "tests_of_stability_r2SCAN": {"columns": ["strain_percent", "lowest_phonon", "stiffness_of_the_softest_long_wave_GPa"], "rows": ["14.0 | 2.28 THz at q = (0, 0, 1) | 24.0", "17.5 | 0.43 THz at q = (0, 0, 1) | 18.7", "21.0 | 2.16i THz at q = (0, 0, 1) | 12.0", "24.5 | 2.95i THz at q = (0, 0, 1) | 4.2"]}, "path_PBEsol_strain_percent_and_stress_GPa": "0.0 0.0; 1.4 0.45; 3.5 1.14; 7.0 2.24; 10.5 3.25; 14.0 4.17; 17.5 4.88; 21.0 5.36; 24.5 5.54; 28.0 5.39", "path_RPBE_strain_percent_and_stress_GPa": "0.0 0.0; 1.4 0.32; 3.5 0.79; 7.0 1.53; 10.5 2.17; 14.0 2.65; 17.5 2.93; 19.6 2.96; 21.0 2.95; 22.8 2.88; 24.5 2.76", "at_the_highest_stress_r2SCAN": {"space_group": "C2/m (12)", "stresses_xx_yy_zz_yz_xz_xy_GPa_tension_positive": [0.01, 0.01, -0.01, 0.0, 6.32, 0.0], "bonds_in_the_cell_with_their_lengths_unstrained_and_here_ang": ["2 Ca–F: 2.35 to 2.69", "1 F–F: 2.72 to 2.99", "2 F–F: 2.72 to 2.83", "1 F–F: 2.72 to 2.72", "4 Ca–F: 2.35 to 2.34", "2 F–F: 2.72 to 2.66", "2 Ca–F: 2.35 to 2.22"], "structure": {"cell_ang": [[2.675, 1.908, 2.762], [2.675, -1.908, 2.762], [3.931, 0.0, 0.0]], "atoms_ang": ["Ca 0.000 0.000 0.000", "F 2.259 0.000 1.468", "F 7.021 0.000 4.057"]}}, "gaps_there_on_HSE06's_mesh_eV": {"HSE06": 9.28, "r2SCAN": 7.91}, "run_times": ["r²SCAN relaxation of the crystal, in VASP (3 atoms): 102 s on 16 vCPUs (AMD EPYC).", "r²SCAN relaxations along the path, in VASP (3 atoms): 422 s on 16 vCPUs (AMD EPYC).", "HSE06 single point at the peak, in VASP (3 atoms): 214 s on 32 vCPUs (AMD EPYC).", "r²SCAN single point at the peak, in VASP (3 atoms): 19 s on 16 vCPUs (AMD EPYC).", "r²SCAN phonons and stiffness of the unstrained crystal, in VASP (24 atoms): 452 s on 32 vCPUs (AMD EPYC).", "r²SCAN phonons and stiffness of the strained crystal, in VASP, 4 runs (24 atoms): 635 to 876 s each on 32 vCPUs (AMD EPYC).", "PBEsol relaxation of the crystal, in VASP (3 atoms): 12 s on 16 vCPUs (AMD EPYC).", "PBEsol relaxations along the path, in VASP (3 atoms): 222 s on 16 vCPUs (Intel Xeon).", "RPBE relaxation of the crystal, in VASP (3 atoms): 18 s on 16 vCPUs (AMD EPYC).", "RPBE relaxations along the path, in VASP (3 atoms): 254 s on 16 vCPUs (AMD EPYC)."]}